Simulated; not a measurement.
{"material": "Pm-3m BaSnO₃(100) on P4/nmm SnO(001)", "family": "junctions of semiconductors and insulators", "design": {"substrate": "SnO", "film": "BaSnO3", "fit": 1}, "method": "One abrupt interface between two stoichiometric slabs in vacuum, at 0 K, with the film strained to the substrate. Indices are on the axes of each space group's standard setting. Each crystal was relaxed beforehand in r²SCAN+rVV10 in VASP. The learned potential PET-MAD ranked its faces and endings, and with D3 chose the arrangement, and but for magnetic metals and some other magnets set the film's thinning and inner displacements and each slab's far face, which DFT holds as they are. r²SCAN+rVV10 in our DFT code (PAW, 480 eV, dipole correction) relaxed up to 6 Å on each side of the interface, and the same atoms of each slab alone, for up to three pairs of endings. The values are those of the pair with the highest work of separation less the cost of its two cuts, which is the potential's less what the bare slabs gain in DFT. Band edges are those of the unstrained bulk crystals in HSE06, plus any spin–orbit shift from r²SCAN in VASP, lined up by the atoms' potentials in each slab's middle, and followed to the interface along any field there.", "check_against_measurements": {"summary": "The valence offsets were compared with published measurements on 103 pairs, whatever face was measured, and the conduction offsets on 40, many of them derived from measured gaps. They were 0.91 and 0.93 eV off (root mean square). Half of the valence offsets were within 0.38 eV, but 19 missed by over 1 eV, and the worst by 3.9 eV. Sorted afterwards, those with a face that is said to be made neutral by a partly filled plane, or with a warning of a field, did no better than predicting no change, and those with a gap of over 6 eV were about 1.2 eV off. The work and the dipole are unchecked. About a fifth of the library was added after this comparison: most of its magnets, ordered alloys and semimetals, every crystal of over 24 atoms, and those with Pr, Nd or a noble gas.", "properties": {"valence offset": {"bar": "missed, with a mean error in a change of 0.92 eV, against a bar of 0.35 and 1.76 for predicting no change", "least_change_taken_as_resolved": "0.95 eV"}, "conduction offset": {"bar": "missed, with a mean error in a change of 0.70 eV, against a bar of 0.35 and 1.42 for predicting no change", "least_change_taken_as_resolved": "0.95 eV"}}}, "warnings": ["Nothing tests how far the two crystals would react in time, or whether this interface could be grown. Other faces, endings or oxygen contents can give very different values."], "caution": "Some of these results are doubtful; see the notes after them.", "substrate": {"formula": "SnO", "space_group": "P4/nmm", "lattice_lengths_A": [3.797, 3.797, 4.771], "face": "(001)", "cells_in_the_ending": 1, "outer_planes_before_relaxing": "Sn, O₂ at 1.2 Å, Sn at 2.3 Å", "on_the_relaxed_bare_face": "each element's outermost atom lies at a depth of 0.0 Å for Sn and 1.2 Å for O", "hse06_gap_eV": 0.24, "r2scan_rvv10_gap_without_spin_orbit_coupling_eV": -0.01, "spin_orbit_coupling_included": true, "bare_ionisation_energy_eV": 4.37, "bare_electron_affinity_eV": 4.13}, "film": {"formula": "BaSnO3", "space_group": "Pm-3m", "lattice_lengths_A": [4.123, 4.123, 4.123], "face": "(100)", "cells_in_the_ending": 1, "outer_planes_before_relaxing": "SnO₂, BaO at 2.1 Å", "on_the_relaxed_bare_face": "each element's outermost atom lies at a depth of 0.0 Å for Sn, 0.0 Å for O and 1.9 Å for Ba", "note": "The lattice lengths are the unstrained crystal's, and the bare levels the strained film's.", "hse06_gap_eV": 2.58, "r2scan_rvv10_gap_without_spin_orbit_coupling_eV": 1.63, "spin_orbit_coupling_included": true, "bare_ionisation_energy_eV": 7.07, "bare_electron_affinity_eV": 4.48}, "fit": "4 cells of BaSnO₃(100) on 5 of SnO(001), with [001] along [120], in 72.1 Å² and 200 atoms; the film is strained by +3.0% and +3.0% in the plane and −1.4% along its normal", "values": {"valence_offset_eV": -2.65, "conduction_offset_eV": -0.31, "work_of_separation_J_per_m2": 0.97, "shortest_distance_across_A": 2.06, "interface_dipole_eV": 0.04, "alignment": "a broken gap (type III), with the lower conduction edge in BaSnO₃ and the higher valence edge in SnO"}, "standard_errors": {"valence_offset_eV": 0.2, "conduction_offset_eV": 0.2, "interface_dipole_eV": 0.2}, "definitions": {"valence_offset_eV": "The film's valence edge less the substrate's.", "conduction_offset_eV": "The film's conduction edge less the substrate's.", "work_of_separation_J_per_m2": "The energy to part the interface into two relaxed slabs, with the film still strained.", "shortest_distance_across_A": "The shortest distance between an atom of the substrate and one of the film.", "interface_dipole_eV": "How far joining raises the film's levels against the substrate's, from where a common vacuum level puts them.", "standard_errors": "Rough allowances for tied endings, a field in a slab, charge in r²SCAN's bands or a semimetal's gap on the k-mesh. They aren't statistical, and leave out the method's own error."}, "search": ["the learned potential PET-MAD, with D3's dispersion, relaxed 32 placings of 2 pairs of endings, and has a work of separation of 0.95 J/m² for this one", "SnO ends, before relaxing and in one cell of its face, in Sn, O₂ at 1.2 Å, Sn at 2.3 Å", "BaSnO₃ ends, before relaxing and in one cell of its face, in SnO₂, BaO at 2.1 Å"], "other_endings": ["in the same DFT with BaSnO₃ ending in BaO, SnO₂ at 2.1 Å, which ranks 0.69 J/m² behind: valence offset −1.20 eV, conduction offset +1.14 eV, dipole −0.47 eV and work of separation 0.27 J/m², with a bare ionisation energy of 5.10 eV for BaSnO₃ and O–Sn nearest across (its joined cell's furthest atom, of Ba, moved 0.24 Å; less sure, for states deep in a bare slab's gap)"], "bonding": "shortest distance across 2.06 Å (O–Sn, the film's atom first); contacts within 1.17 times their covalent radii and 0.7 Å of both atoms' shortest: O–Sn 5.5 per nm² at 2.06–2.22 Å, Sn–Sn 4.2 per nm² at 2.88–3.05 Å", "structure": {"cell_A": [[3.797, 7.594, 0.0], [-7.594, 3.797, 0.0], [0.0, 0.0, 56.0]], "symbols": "Sn O O Sn Sn O O Sn Sn O O Sn Sn O O Sn Sn O O Sn Sn O O Sn Sn O O Sn Sn O O Sn Sn O O Sn Sn O O Sn Sn O O Sn Sn O O Sn Sn O O Sn Sn O O Sn Sn O O Sn Sn O O Sn Sn O O Sn Sn O O Sn Sn O O Sn Sn O O Sn Sn O O Sn Sn O O Sn Sn O O Sn Sn O O Sn Sn O O Sn Ba O Sn O O Ba O Sn O O Ba O Sn O O Ba O Sn O O Ba O Sn O O Ba O Sn O O Ba O Sn O O Ba O Sn O O Ba O Sn O O Ba O Sn O O Ba O Sn O O Ba O Sn O O Ba O Sn O O Ba O Sn O O Ba O Sn O O Ba O Sn O O Ba O Sn O O Ba O Sn O O Ba O Sn O O Ba O Sn O O", "substrate_atoms": 100, "positions_from_the_learned_potential_A": [[-3.8, 5.7, 6.64], [-3.8, 3.8, 7.8], [-1.9, 5.7, 7.8], [-1.9, 3.8, 8.96], [-3.8, 5.7, 11.55], [-3.8, 3.8, 12.7], [-1.9, 5.7, 12.7], [-1.9, 3.8, 13.85], [-3.8, 5.7, 16.32], [-3.8, 3.8, 17.47], [-1.9, 5.7, 17.47], [-1.9, 3.8, 18.62], [-3.8, 5.7, 21.09], [-3.8, 3.8, 22.24], [-1.9, 5.7, 22.24], [-1.9, 3.8, 23.39], [-3.83, 5.73, 25.98], [-3.55, 3.8, 26.68], [-2.28, 5.98, 27.44], [-2.25, 3.8, 28.31], [-3.8, 9.5, 6.64], [-3.8, 7.6, 7.8], [-1.9, 9.5, 7.8], [-1.9, 7.6, 8.96], [-3.8, 9.49, 11.55], [-3.8, 7.59, 12.7], [-1.9, 9.49, 12.7], [-1.9, 7.59, 13.85], [-3.8, 9.49, 16.32], [-3.8, 7.59, 17.47], [-1.9, 9.49, 17.47], [-1.9, 7.59, 18.62], [-3.8, 9.49, 21.09], [-3.8, 7.59, 22.24], [-1.9, 9.49, 22.24], [-1.9, 7.59, 23.39], [-3.58, 9.45, 26.38], [-3.78, 8.22, 28.18], [-1.62, 9.23, 27.31], [-1.87, 7.66, 28.66], [-0.0, 1.9, 6.64], [-0.01, 0.0, 7.8], [-5.7, 5.7, 7.8], [-5.7, 3.8, 8.96], [-0.0, 1.9, 11.55], [0.0, 0.0, 12.7], [-5.7, 5.7, 12.7], [-5.7, 3.8, 13.85], [-0.0, 1.9, 16.32], [0.0, 0.0, 17.47], [-5.7, 5.7, 17.47], [-5.7, 3.8, 18.62], [-0.0, 1.9, 21.09], [0.0, 0.0, 22.24], [-5.7, 5.7, 22.24], [-5.7, 3.8, 23.39], [-0.01, 1.9, 26.2], [3.72, 7.58, 27.18], [-5.64, 6.16, 27.03], [-5.78, 4.29, 29.67], [-0.0, 5.7, 6.64], [-0.01, 3.8, 7.8], [1.89, 5.7, 7.8], [1.89, 3.8, 8.96], [-0.0, 5.7, 11.55], [-0.0, 3.8, 12.7], [1.9, 5.7, 12.7], [1.9, 3.8, 13.85], [-0.0, 5.7, 16.32], [-0.0, 3.8, 17.47], [1.9, 5.7, 17.47], [1.9, 3.8, 18.62], [-0.0, 5.7, 21.09], [-0.0, 3.8, 22.24], [1.9, 5.7, 22.24], [1.9, 3.8, 23.39], [-0.19, 5.74, 26.31], [-0.36, 3.85, 27.34], [1.82, 5.57, 27.15], [1.82, 3.89, 28.39], [-3.8, 1.9, 6.64], [-0.01, 7.6, 7.8], [-1.9, 1.9, 7.8], [1.89, 7.6, 8.96], [-0.0, 9.49, 11.55], [-0.0, 7.59, 12.7], [-1.9, 1.9, 12.7], [1.9, 7.59, 13.85], [-0.0, 9.49, 16.32], [-0.0, 7.59, 17.47], [-1.9, 1.9, 17.47], [1.9, 7.59, 18.62], [-0.0, 9.49, 21.09], [-0.0, 7.59, 22.24], [-1.9, 1.9, 22.24], [1.9, 7.59, 23.39], [0.03, 9.43, 26.07], [-0.01, 7.11, 27.94], [-2.11, 1.72, 27.47], [2.01, 7.43, 28.39], [-5.57, 4.22, 49.18], [-2.72, 5.16, 49.36], [-2.72, 5.17, 47.35], [-4.62, 6.11, 47.32], [-3.67, 3.27, 47.32], [-5.57, 4.22, 45.27], [-2.72, 5.17, 45.31], [-2.72, 5.17, 43.28], [-4.62, 6.12, 43.28], [-3.67, 3.27, 43.28], [-5.57, 4.22, 41.24], [-2.72, 5.17, 41.24], [-2.72, 5.17, 39.21], [-4.62, 6.12, 39.21], [-3.67, 3.27, 39.21], [-5.57, 4.22, 37.18], [-2.72, 5.17, 37.18], [-2.72, 5.19, 35.16], [-4.61, 6.12, 35.16], [-3.66, 3.26, 35.05], [-5.59, 4.2, 33.24], [-2.71, 5.42, 33.11], [-2.73, 5.0, 31.13], [-4.77, 5.77, 30.97], [-3.66, 3.26, 31.43], [-3.67, 8.02, 49.18], [-0.83, 8.96, 49.36], [-0.83, 8.96, 47.35], [-2.73, 9.91, 47.32], [-1.77, 7.07, 47.32], [-3.68, 8.01, 45.27], [-0.83, 8.96, 45.31], [-0.83, 8.96, 43.28], [-2.72, 9.91, 43.28], [-1.77, 7.07, 43.28], [-3.67, 8.01, 41.24], [-0.83, 8.96, 41.24], [-0.83, 8.96, 39.21], [-2.72, 9.91, 39.21], [-1.77, 7.07, 39.21], [-3.67, 8.01, 37.18], [-0.83, 8.96, 37.18], [-0.84, 8.94, 35.13], [-2.73, 9.89, 35.16], [-1.76, 7.06, 35.21], [-3.67, 8.02, 33.13], [-1.06, 8.82, 33.03], [-0.63, 9.02, 31.02], [-2.8, 10.33, 30.92], [-2.06, 6.76, 30.47], [-1.77, 2.32, 49.18], [1.07, 3.27, 49.36], [1.07, 3.27, 47.35], [-0.83, 4.22, 47.32], [0.12, 1.37, 47.32], [-1.78, 2.32, 45.27], [1.07, 3.27, 45.31], [1.07, 3.27, 43.28], [-0.83, 4.22, 43.28], [0.12, 1.37, 43.28], [-1.77, 2.32, 41.24], [1.07, 3.27, 41.24], [1.07, 3.27, 39.21], [-0.83, 4.22, 39.21], [0.12, 1.37, 39.21], [-1.77, 2.32, 37.18], [1.07, 3.27, 37.18], [1.08, 3.26, 35.16], [-0.83, 4.22, 35.11], [0.13, 1.37, 35.22], [-1.72, 2.3, 33.2], [1.08, 3.06, 33.11], [1.02, 3.37, 31.11], [-0.82, 4.23, 31.33], [0.17, 1.5, 30.62], [0.12, 6.12, 49.18], [2.97, 7.06, 49.36], [2.97, 7.07, 47.35], [1.07, 8.01, 47.32], [2.02, 5.17, 47.32], [0.12, 6.12, 45.27], [2.97, 7.07, 45.31], [2.97, 7.07, 43.28], [1.07, 8.01, 43.28], [2.02, 5.17, 43.28], [0.12, 6.12, 41.24], [2.97, 7.07, 41.24], [2.97, 7.07, 39.21], [1.07, 8.01, 39.21], [2.02, 5.17, 39.21], [0.12, 6.12, 37.18], [2.97, 7.07, 37.18], [2.98, 7.06, 35.16], [1.06, 8.02, 35.1], [2.02, 5.17, 35.06], [0.08, 6.12, 33.17], [3.15, 7.17, 33.14], [2.84, 7.03, 31.14], [1.12, 8.02, 31.45], [2.08, 5.13, 31.38]], "relaxed_positions_A": [[-3.8, 5.7, 6.64], [-3.8, 3.8, 7.8], [-1.9, 5.7, 7.8], [-1.9, 3.8, 8.96], [-3.8, 5.7, 11.55], [-3.8, 3.8, 12.7], [-1.9, 5.7, 12.7], [-1.9, 3.8, 13.85], [-3.8, 5.7, 16.32], [-3.8, 3.8, 17.47], [-1.9, 5.7, 17.47], [-1.9, 3.8, 18.62], [-3.8, 5.7, 21.09], [-3.8, 3.8, 22.24], [-1.9, 5.7, 22.24], [-1.9, 3.8, 23.39], [-3.83, 5.73, 25.94], [-3.56, 3.83, 26.7], [-2.25, 5.99, 27.39], [-2.22, 3.85, 28.28], [-3.8, 9.5, 6.64], [-3.8, 7.6, 7.8], [-1.9, 9.5, 7.8], [-1.9, 7.6, 8.96], [-3.8, 9.49, 11.55], [-3.8, 7.59, 12.7], [-1.9, 9.49, 12.7], [-1.9, 7.59, 13.85], [-3.8, 9.49, 16.32], [-3.8, 7.59, 17.47], [-1.9, 9.49, 17.47], [-1.9, 7.59, 18.62], [-3.8, 9.49, 21.09], [-3.8, 7.59, 22.24], [-1.9, 9.49, 22.24], [-1.9, 7.59, 23.39], [-3.57, 9.44, 26.33], [-3.77, 8.2, 28.14], [-1.62, 9.23, 27.25], [-1.85, 7.68, 28.63], [-0.0, 1.9, 6.64], [-0.01, 0.0, 7.8], [-5.7, 5.7, 7.8], [-5.7, 3.8, 8.96], [0.0, 1.9, 11.55], [0.0, 0.0, 12.7], [-5.7, 5.7, 12.7], [-5.7, 3.8, 13.85], [0.0, 1.9, 16.32], [0.0, 0.0, 17.47], [-5.7, 5.7, 17.47], [-5.7, 3.8, 18.62], [0.0, 1.9, 21.09], [0.0, 0.0, 22.24], [-5.7, 5.7, 22.24], [-5.7, 3.8, 23.39], [0.0, 1.9, 26.13], [3.71, 7.59, 27.12], [-5.63, 6.16, 26.99], [-5.8, 4.28, 29.65], [-0.0, 5.7, 6.64], [-0.01, 3.8, 7.8], [1.89, 5.7, 7.8], [1.89, 3.8, 8.96], [0.0, 5.7, 11.55], [0.0, 3.8, 12.7], [1.9, 5.7, 12.7], [1.9, 3.8, 13.85], [0.0, 5.7, 16.32], [0.0, 3.8, 17.47], [1.9, 5.7, 17.47], [1.9, 3.8, 18.62], [0.0, 5.7, 21.09], [0.0, 3.8, 22.24], [1.9, 5.7, 22.24], [1.9, 3.8, 23.39], [-0.18, 5.76, 26.26], [-0.35, 3.87, 27.3], [1.83, 5.58, 27.14], [1.82, 3.89, 28.35], [-3.8, 1.9, 6.64], [-0.01, 7.6, 7.8], [-1.9, 1.9, 7.8], [1.89, 7.6, 8.96], [0.0, 9.49, 11.55], [0.0, 7.59, 12.7], [-1.9, 1.9, 12.7], [1.9, 7.59, 13.85], [0.0, 9.49, 16.32], [0.0, 7.59, 17.47], [-1.9, 1.9, 17.47], [1.9, 7.59, 18.62], [0.0, 9.49, 21.09], [0.0, 7.59, 22.24], [-1.9, 1.9, 22.24], [1.9, 7.59, 23.39], [0.04, 9.46, 26.05], [0.0, 7.14, 27.89], [-2.11, 1.75, 27.49], [2.01, 7.44, 28.34], [-5.58, 4.2, 49.12], [-2.73, 5.15, 49.3], [-2.73, 5.15, 47.29], [-4.63, 6.1, 47.26], [-3.68, 3.25, 47.26], [-5.58, 4.2, 45.21], [-2.73, 5.15, 45.25], [-2.73, 5.15, 43.22], [-4.63, 6.1, 43.22], [-3.68, 3.25, 43.22], [-5.58, 4.2, 41.19], [-2.73, 5.15, 41.19], [-2.73, 5.15, 39.15], [-4.63, 6.1, 39.15], [-3.68, 3.25, 39.15], [-5.58, 4.2, 37.12], [-2.73, 5.15, 37.12], [-2.73, 5.17, 35.09], [-4.62, 6.11, 35.14], [-3.68, 3.24, 35.01], [-5.6, 4.19, 33.18], [-2.71, 5.39, 33.06], [-2.73, 4.97, 31.06], [-4.77, 5.75, 30.96], [-3.68, 3.24, 31.42], [-3.68, 8.0, 49.12], [-0.83, 8.94, 49.3], [-0.83, 8.95, 47.29], [-2.73, 9.89, 47.26], [-1.78, 7.05, 47.26], [-3.68, 8.0, 45.21], [-0.83, 8.95, 45.25], [-0.83, 8.95, 43.22], [-2.73, 9.89, 43.22], [-1.78, 7.05, 43.22], [-3.68, 8.0, 41.19], [-0.83, 8.95, 41.19], [-0.83, 8.95, 39.15], [-2.73, 9.89, 39.15], [-1.78, 7.05, 39.15], [-3.68, 8.0, 37.12], [-0.83, 8.95, 37.12], [-0.85, 8.93, 35.07], [-2.74, 9.88, 35.14], [-1.77, 7.04, 35.18], [-3.68, 7.99, 33.06], [-1.09, 8.79, 33.01], [-0.66, 9.0, 30.99], [-2.79, 10.32, 30.92], [-2.06, 6.77, 30.47], [-1.78, 2.3, 49.12], [1.06, 3.25, 49.3], [1.06, 3.25, 47.29], [-0.84, 4.2, 47.26], [0.12, 1.35, 47.26], [-1.79, 2.3, 45.21], [1.06, 3.25, 45.25], [1.06, 3.25, 43.22], [-0.83, 4.2, 43.22], [0.12, 1.35, 43.22], [-1.78, 2.3, 41.19], [1.06, 3.25, 41.19], [1.06, 3.25, 39.15], [-0.83, 4.2, 39.15], [0.12, 1.35, 39.15], [-1.78, 2.3, 37.12], [1.06, 3.25, 37.12], [1.07, 3.24, 35.1], [-0.83, 4.2, 35.08], [0.12, 1.36, 35.19], [-1.71, 2.28, 33.13], [1.09, 3.04, 33.08], [1.02, 3.35, 31.06], [-0.82, 4.21, 31.33], [0.16, 1.47, 30.64], [0.12, 6.1, 49.12], [2.96, 7.04, 49.3], [2.96, 7.05, 47.29], [1.06, 7.99, 47.26], [2.01, 5.15, 47.26], [0.11, 6.1, 45.21], [2.96, 7.05, 45.25], [2.96, 7.05, 43.22], [1.06, 8.0, 43.22], [2.01, 5.15, 43.22], [0.12, 6.1, 41.19], [2.96, 7.05, 41.19], [2.96, 7.05, 39.15], [1.06, 8.0, 39.15], [2.01, 5.15, 39.15], [0.12, 6.1, 37.12], [2.96, 7.05, 37.12], [2.97, 7.05, 35.1], [1.05, 8.0, 35.07], [2.01, 5.15, 35.03], [0.08, 6.1, 33.11], [3.14, 7.18, 33.1], [2.82, 7.02, 31.07], [1.09, 8.01, 31.44], [2.07, 5.12, 31.37]], "largest_force_eV_per_A": 0.058}, "notes_on_the_results": {"warnings": ["r²SCAN all but closes SnO's gap, so its edges are less sure.", "The slab of BaSnO₃ carries a field, by which its levels are put 0.17 eV lower at the interface than in its middle. The values are less sure for that.", "Alone, the slab of BaSnO₃ has states deep in its gap, as a face that isn't fully reconstructed does. Its bare levels, the dipole and the work may therefore be far from a real surface's, and so may the line-up where the crystals hardly bond.", "In r²SCAN's narrower gaps the two crystals' bands overlap, so charge that passes between them may make the offsets too small.", "The joined cell has rearranged, moving an atom of Sn in SnO by 1.6 Å, and another search could end elsewhere.", "The crystals have begun to react or mix, and the values include that. These atoms have lost at least half of their shortest bonds to their own crystal, and are bonded to the other: 1 Sn of SnO (from O to O)."]}, "run_times": ["structure search with the learned potential PET-MAD and D3 (200 atoms): 499 s on 16 vCPUs (AMD EPYC).", "r²SCAN+rVV10 potentials and edges of a bulk crystal in our DFT code, 2 runs (4 to 5 atoms): 7 to 8 s each on 16 vCPUs (AMD EPYC, Intel Xeon).", "HSE06 band edges of a bulk crystal in our DFT code, 2 runs (4 to 5 atoms): 6 to 8 s each on 16 vCPUs (AMD EPYC).", "r²SCAN+rVV10 relaxation of a slab in our DFT code, 5 runs (100 to 200 atoms): 57 to 705 s each on 16 vCPUs (AMD EPYC, Intel Xeon).", "r²SCAN+rVV10 single point of a slab in our DFT code, 2 runs (200 atoms): 362 to 384 s each on 60 vCPUs (Intel Xeon).", "r²SCAN+rVV10 single point of a slab in our DFT code, 3 runs (100 atoms): 77 to 163 s each on 16 vCPUs (AMD EPYC, Intel Xeon)."]}